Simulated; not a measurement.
{"material": "amorphous Si₅₀La₄₁Mg₉ oxide", "family": "silicate, aluminate and oxynitride glasses", "design": {"Al": 0, "Mg": 9, "Sr": 0, "La": 41, "Y": 0, "Sc": 0, "Ta": 0, "Ti": 0, "nitrogen": 0}, "nominal_atomic_percent": {"Si": 18.48, "La": 15.16, "Mg": 3.33, "O": 63.03}, "method": "One small cell of this glass, which a learned potential quenched from the melt. r²SCAN in the DFT code relaxed the atoms without spin, in a cell whose volume the potential had set, and HSE06 was run on the result. A gap lies between a cell's highest filled and lowest empty levels at Γ, so tail and defect states count. The formation energy is from the elements' crystals and O₂ and N₂ molecules, with no correction. The quench is many orders of magnitude faster than any real melt's, and the glass has no hydrogen or pores, so a deposited film may be denser or lighter. This composition may crystallise or unmix when it is really melted.", "check_against_measurements": "None of these values has been checked against measurements.", "atoms_in_the_cell": {"La": 12, "Mg": 2, "O": 50, "Si": 15}, "shows_crystalline_order": false, "formation_energy_ev_per_atom": -3.3, "r2scan_gap_ev": 4.395, "hse06_gap_ev": 5.969, "relaxation": {"converged": true, "steps": 7, "energy_change_ev": -0.115, "largest_force_left_ev_per_angstrom": 0.044}, "structure_from_the_learned_potential": {"cubic_cell_side_angstrom": 10.464, "positions_angstrom": {"La": [[2.124, 0.968, 5.475], [7.974, 9.388, 2.743], [5.621, 0.562, 7.643], [4.482, 0.036, 0.963], [6.335, 2.352, 3.976], [1.482, 8.718, 2.818], [2.046, 3.683, 1.276], [3.253, 8.325, 7.568], [7.869, 5.163, 8.816], [4.704, 6.148, 3.153], [1.347, 4.791, 8.191], [9.483, 8.711, 8.952]], "Mg": [[8.305, 7.089, 5.432], [0.485, 5.134, 3.72]], "O": [[4.96, 7.349, 6.398], [6.629, 4.637, 3.11], [5.019, 2.762, 7.704], [1.144, 1.834, 8.059], [2.595, 1.164, 10.392], [3.164, 0.333, 7.874], [9.017, 5.427, 4.162], [4.252, 10.154, 5.607], [6.646, 9.092, 0.804], [1.08, 9.784, 9.014], [9.951, 1.274, 1.259], [3.941, 2.513, 4.614], [7.358, 7.411, 9.281], [3.895, 8.149, 3.794], [4.691, 4.891, 5.483], [7.22, 7.155, 3.536], [0.604, 5.684, 1.756], [9.706, 1.013, 6.488], [2.694, 4.735, 3.786], [3.308, 5.69, 1.316], [9.582, 3.555, 7.685], [0.418, 0.314, 3.534], [8.47, 1.417, 3.321], [8.455, 9.312, 5.051], [5.15, 5.323, 8.107], [2.737, 6.774, 9.356], [5.16, 6.967, 0.259], [0.174, 3.425, 10.331], [5.724, 10.182, 3.296], [3.078, 8.366, 1.039], [9.793, 7.501, 6.755], [9.899, 8.091, 1.304], [9.861, 6.271, 9.795], [9.323, 1.369, 9.176], [7.14, 1.1, 5.83], [0.645, 7.104, 4.374], [8.013, 2.938, 0.322], [7.947, 9.853, 7.592], [2.221, 3.676, 6.23], [1.474, 9.074, 5.886], [5.109, 9.053, 9.158], [1.752, 6.617, 6.764], [3.142, 0.018, 3.24], [3.194, 3.915, 9.399], [6.078, 1.198, 9.92], [5.64, 2.252, 1.7], [5.844, 3.856, 9.976], [0.394, 2.983, 3.12], [8.425, 5.842, 1.517], [7.131, 5.804, 6.537]], "Si": [[0.748, 7.597, 5.925], [9.513, 2.295, 0.078], [8.347, 0.044, 6.15], [6.128, 8.13, 10.055], [9.877, 6.463, 0.978], [4.67, 3.882, 8.776], [7.871, 5.692, 3.072], [9.981, 1.994, 7.795], [6.405, 2.517, 0.306], [3.487, 6.956, 0.297], [10.048, 1.577, 2.914], [5.502, 5.867, 6.594], [1.992, 0.671, 8.963], [3.324, 3.948, 5.088], [4.356, 9.691, 4.06]]}}, "structure_relaxed_by_dft": {"cubic_cell_side_angstrom": 10.464, "positions_angstrom": {"La": [[2.136, 0.964, 5.508], [7.995, 9.407, 2.756], [5.622, 0.56, 7.656], [4.503, 0.035, 0.95], [6.35, 2.37, 3.985], [1.503, 8.71, 2.791], [2.058, 3.676, 1.313], [3.27, 8.307, 7.543], [7.845, 5.174, 8.844], [4.73, 6.172, 3.183], [1.376, 4.802, 8.205], [9.504, 8.723, 8.947]], "Mg": [[8.299, 7.064, 5.428], [0.503, 5.159, 3.715]], "O": [[4.957, 7.312, 6.318], [6.639, 4.655, 3.11], [5.03, 2.76, 7.695], [1.132, 1.853, 8.078], [2.596, 1.152, 10.381], [3.137, 0.332, 7.847], [9.04, 5.414, 4.15], [4.264, 10.156, 5.612], [6.636, 9.061, 0.824], [1.06, 9.798, 9.031], [9.892, 1.212, 1.257], [3.909, 2.512, 4.589], [7.338, 7.406, 9.282], [3.98, 8.204, 3.738], [4.722, 4.853, 5.45], [7.256, 7.155, 3.542], [0.596, 5.69, 1.752], [9.691, 1.02, 6.52], [2.672, 4.754, 3.811], [3.299, 5.703, 1.337], [9.597, 3.578, 7.707], [0.341, 0.249, 3.504], [8.46, 1.48, 3.33], [8.476, 9.338, 5.06], [5.094, 5.326, 8.079], [2.727, 6.751, 9.348], [5.148, 6.952, 0.258], [0.179, 3.388, 10.394], [5.747, 10.266, 3.311], [3.062, 8.376, 0.992], [9.784, 7.488, 6.734], [9.872, 8.077, 1.304], [9.855, 6.259, 9.786], [9.294, 1.381, 9.176], [7.129, 1.103, 5.856], [0.659, 7.115, 4.36], [8.016, 2.94, 0.355], [7.942, 9.842, 7.604], [2.25, 3.684, 6.247], [1.473, 9.064, 5.9], [5.101, 9.052, 9.18], [1.748, 6.611, 6.759], [3.137, 0.055, 3.257], [3.206, 3.901, 9.418], [6.1, 1.211, 9.915], [5.624, 2.283, 1.687], [5.866, 3.872, 9.954], [0.434, 2.925, 3.095], [8.424, 5.824, 1.504], [7.123, 5.773, 6.549]], "Si": [[0.747, 7.591, 5.914], [9.502, 2.267, 0.093], [8.334, 0.049, 6.172], [6.114, 8.116, 10.066], [9.865, 6.455, 0.971], [4.675, 3.878, 8.764], [7.89, 5.689, 3.066], [9.97, 2.009, 7.811], [6.41, 2.534, 0.302], [3.473, 6.948, 0.293], [10.035, 1.553, 2.903], [5.496, 5.847, 6.572], [1.984, 0.669, 8.957], [3.325, 3.946, 5.082], [4.376, 9.751, 4.051]]}}, "run_times": ["a learned potential's quench at 7 K/ps in LAMMPS, 4 melts to a run, 4 runs (397 to 403 atoms): 4,002 to 4,030 s each on 4 vCPUs (AMD EPYC).", "a learned potential's quench of 6 small cells in LAMMPS (81 atoms): 322 s on 4 vCPUs (AMD EPYC).", "r²SCAN relaxation, 6 runs (78 to 81 atoms): 43 to 91 s each on 16 vCPUs (Intel Xeon).", "r²SCAN single point, 6 runs (78 to 81 atoms): 7 to 26 s each on 16 vCPUs (Intel Xeon).", "HSE06 single point, 6 runs (78 to 81 atoms): 20 to 28 s each on 16 vCPUs (Intel Xeon)."]}